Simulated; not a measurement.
{"material": "Pna2₁ CdP₂(100) on Cmcm Ta₃N₅(110)", "family": "junctions of semiconductors and insulators", "design": {"substrate": "Ta3N5", "film": "CdP2", "fit": 1}, "method": "One abrupt interface between two stoichiometric slabs in vacuum, at 0 K, with the film strained to the substrate. Indices are on the axes of each space group's standard setting. Each crystal was relaxed beforehand in r²SCAN+rVV10 in VASP. The learned potential PET-MAD ranked its faces and endings, and with D3 chose the arrangement, and but for magnetic metals and some other magnets set the film's thinning and inner displacements and each slab's far face, which DFT holds as they are. r²SCAN+rVV10 in our DFT code (PAW, 480 eV, dipole correction) relaxed up to 6 Å on each side of the interface, and the same atoms of each slab alone, for up to three pairs of endings. The values are those of the pair with the highest work of separation less the cost of its two cuts, which is the potential's less what the bare slabs gain in DFT. Band edges are those of the unstrained bulk crystals in HSE06, plus any spin–orbit shift from r²SCAN in VASP, lined up by the atoms' potentials in each slab's middle, and followed to the interface along any field there.", "check_against_measurements": {"summary": "The valence offsets were compared with published measurements on 103 pairs, whatever face was measured, and the conduction offsets on 40, many of them derived from measured gaps. They were 0.91 and 0.93 eV off (root mean square). Half of the valence offsets were within 0.38 eV, but 19 missed by over 1 eV, and the worst by 3.9 eV. Sorted afterwards, those with a face that is said to be made neutral by a partly filled plane, or with a warning of a field, did no better than predicting no change, and those with a gap of over 6 eV were about 1.2 eV off. The work and the dipole are unchecked. About a fifth of the library was added after this comparison: most of its magnets, ordered alloys and semimetals, every crystal of over 24 atoms, and those with Pr, Nd or a noble gas.", "properties": {"valence offset": {"bar": "missed, with a mean error in a change of 0.92 eV, against a bar of 0.35 and 1.76 for predicting no change", "least_change_taken_as_resolved": "0.95 eV"}, "conduction offset": {"bar": "missed, with a mean error in a change of 0.70 eV, against a bar of 0.35 and 1.42 for predicting no change", "least_change_taken_as_resolved": "0.95 eV"}}}, "known_limit": "Our DFT code often warns that a k-mesh, which is shifted off Γ, lacks the crystal's symmetry. For 107 bulk crystals with that warning, the HSE06 gaps were within 0.1 eV of VASP's. Its effect on the slabs is untested.", "warnings": ["Nothing tests how far the two crystals would react in time, or whether this interface could be grown. Other faces, endings or oxygen contents can give very different values."], "substrate": {"formula": "Ta3N5", "space_group": "Cmcm", "lattice_lengths_A": [3.874, 10.24, 10.272], "face": "(110)", "cells_in_the_ending": 1, "outer_planes_before_relaxing": "N₃, Ta₃ at 0.6 Å, N₂ at 0.9 Å, N₂ at 1.3 Å", "on_the_relaxed_bare_face": "each element's outermost atom lies at a depth of 0.0 Å for N and 0.5 Å for Ta", "hse06_gap_eV": 2.24, "r2scan_rvv10_gap_without_spin_orbit_coupling_eV": 1.58, "spin_orbit_coupling_included": true, "bare_ionisation_energy_eV": 6.24, "bare_electron_affinity_eV": 4.01}, "film": {"formula": "CdP2", "space_group": "Pna2_1", "lattice_lengths_A": [9.919, 5.402, 5.17], "face": "(100)", "cells_in_the_ending": 1, "outer_planes_before_relaxing": "Cd, P at 0.3 Å, P₂ at 1.5 Å, P at 2.7 Å", "on_the_relaxed_bare_face": "each element's outermost atom lies at a depth of 0.0 Å for P and 0.3 Å for Cd", "note": "The lattice lengths are the unstrained crystal's, and the bare levels the strained film's.", "hse06_gap_eV": 2.12, "r2scan_rvv10_gap_without_spin_orbit_coupling_eV": 1.6, "spin_orbit_coupling_included": true, "bare_ionisation_energy_eV": 5.08, "bare_electron_affinity_eV": 2.97}, "fit": "2 cells of CdP₂(100) on 1 of Ta₃N₅(110), with [010] along [1-10], in 56.2 Å² and 160 atoms; the film is strained by +1.3% and −0.7% in the plane and −0.3% along its normal", "values": {"valence_offset_eV": 1.08, "conduction_offset_eV": 0.96, "work_of_separation_J_per_m2": 1.0, "shortest_distance_across_A": 2.33, "interface_dipole_eV": -0.08, "alignment": "staggered (type II), with the lower conduction edge in Ta₃N₅ and the higher valence edge in CdP₂"}, "standard_errors": {}, "definitions": {"valence_offset_eV": "The film's valence edge less the substrate's.", "conduction_offset_eV": "The film's conduction edge less the substrate's.", "work_of_separation_J_per_m2": "The energy to part the interface into two relaxed slabs, with the film still strained.", "shortest_distance_across_A": "The shortest distance between an atom of the substrate and one of the film.", "interface_dipole_eV": "How far joining raises the film's levels against the substrate's, from where a common vacuum level puts them."}, "search": ["the learned potential PET-MAD, with D3's dispersion, relaxed 32 placings, and has a work of separation of 1.10 J/m² for this one", "Ta₃N₅ ends, before relaxing and in one cell of its face, in N₃, Ta₃ at 0.6 Å, N₂ at 0.9 Å, N₂ at 1.3 Å", "CdP₂ ends, before relaxing and in one cell of its face, in Cd, P at 0.3 Å, P₂ at 1.5 Å, P at 2.7 Å"], "other_endings": [], "bonding": "shortest distance across 2.33 Å (Cd–N, the film's atom first); contacts within 1.17 times their covalent radii and 0.7 Å of both atoms' shortest: Cd–N 3.6 per nm² at 2.33–2.39 Å, P–Ta 3.6 per nm² at 2.75–2.82 Å", "structure": {"cell_A": [[5.474, 0.0, 0.0], [0.0, 10.272, 0.0], [0.0, 0.0, 57.6]], "symbols": "N N N Ta Ta Ta N N N N Ta Ta Ta N N N N N N Ta Ta Ta N N N N Ta Ta Ta N N N N N N Ta Ta Ta N N N N Ta Ta Ta N N N N N N Ta Ta Ta N N N N Ta Ta Ta N N N N N N Ta Ta Ta N N N N Ta Ta Ta N N N N N N Ta Ta Ta N N N N Ta Ta Ta N N N N N N Ta Ta Ta N N N N Ta Ta Ta N N N Cd P P P P Cd Cd P P P P Cd Cd P P P P Cd Cd P P P P Cd Cd P P P P Cd Cd P P P P Cd Cd P P P P Cd Cd P P P P Cd", "substrate_atoms": 112, "positions_from_the_learned_potential_A": [[0.02, 9.51, 7.19], [0.02, 5.9, 7.19], [0.72, 2.57, 7.49], [0.86, 7.7, 7.72], [1.36, 4.5, 7.91], [1.37, 0.64, 7.91], [2.43, 9.01, 8.02], [2.42, 6.4, 8.03], [3.3, 1.21, 8.39], [3.3, 3.93, 8.38], [4.07, 5.76, 8.66], [4.07, 9.65, 8.67], [4.64, 2.57, 8.94], [5.16, 7.7, 9.21], [0.37, 0.75, 9.48], [0.37, 4.38, 9.47], [3.91, 9.51, 10.78], [3.91, 5.9, 10.78], [4.57, 2.57, 11.04], [4.96, 7.7, 11.24], [0.09, 4.53, 11.47], [0.09, 0.61, 11.47], [0.92, 9.05, 11.82], [0.92, 6.36, 11.82], [1.83, 1.22, 12.09], [1.83, 3.91, 12.09], [2.66, 5.75, 12.4], [2.66, 9.66, 12.4], [3.27, 2.57, 12.63], [3.65, 7.7, 12.78], [4.33, 0.76, 13.03], [4.33, 4.38, 13.03], [2.53, 9.52, 14.42], [2.53, 5.89, 14.42], [3.21, 2.57, 14.68], [3.6, 7.7, 14.83], [4.2, 4.52, 15.06], [4.2, 0.62, 15.06], [5.03, 9.05, 15.37], [5.03, 6.36, 15.37], [0.46, 1.22, 15.71], [0.46, 3.91, 15.71], [1.29, 5.75, 16.02], [1.29, 9.66, 16.02], [1.89, 2.57, 16.25], [2.28, 7.7, 16.4], [2.96, 0.76, 16.66], [2.96, 4.38, 16.66], [1.16, 9.52, 18.05], [1.16, 5.89, 18.05], [1.84, 2.57, 18.3], [2.23, 7.7, 18.45], [2.83, 4.52, 18.68], [2.83, 0.62, 18.68], [3.66, 9.05, 18.99], [3.66, 6.36, 18.99], [4.56, 1.22, 19.33], [4.56, 3.91, 19.33], [5.39, 5.75, 19.65], [5.39, 9.66, 19.65], [0.52, 2.57, 19.88], [0.91, 7.7, 20.02], [1.59, 0.76, 20.28], [1.59, 4.38, 20.28], [5.26, 9.52, 21.67], [5.26, 5.89, 21.67], [0.47, 2.57, 21.93], [0.86, 7.7, 22.07], [1.46, 4.52, 22.3], [1.46, 0.62, 22.3], [2.29, 9.05, 22.62], [2.29, 6.36, 22.62], [3.19, 1.22, 22.96], [3.19, 3.91, 22.96], [4.02, 5.75, 23.27], [4.02, 9.66, 23.27], [4.63, 2.57, 23.5], [5.01, 7.7, 23.65], [0.22, 0.76, 23.9], [0.22, 4.38, 23.9], [3.89, 9.52, 25.29], [3.89, 5.89, 25.29], [4.58, 2.57, 25.55], [4.96, 7.7, 25.7], [0.09, 4.52, 25.93], [0.09, 0.62, 25.93], [0.92, 9.05, 26.23], [0.92, 6.36, 26.24], [1.82, 1.22, 26.54], [1.82, 3.92, 26.55], [2.66, 5.77, 26.88], [2.66, 9.65, 26.87], [3.25, 2.57, 27.04], [3.65, 7.7, 27.3], [4.31, 0.75, 27.54], [4.31, 4.4, 27.53], [2.42, 9.49, 28.9], [2.44, 5.91, 28.92], [3.13, 2.56, 29.06], [3.56, 7.71, 29.38], [4.2, 4.54, 29.56], [4.16, 0.6, 29.59], [4.97, 9.06, 29.91], [4.97, 6.35, 30.02], [0.36, 1.25, 30.22], [0.43, 3.9, 30.1], [1.36, 5.75, 30.53], [1.34, 9.71, 30.51], [1.93, 2.55, 30.52], [2.16, 7.71, 30.94], [2.8, 0.81, 31.12], [2.85, 4.29, 31.12], [1.2, 0.66, 50.1], [3.06, 2.38, 50.41], [4.44, 1.27, 49.14], [2.07, 8.86, 48.94], [3.61, 9.94, 47.86], [5.45, 8.17, 47.54], [2.74, 0.45, 45.63], [0.86, 2.23, 45.31], [4.77, 1.23, 44.2], [1.76, 8.93, 44.06], [0.21, 9.94, 42.94], [3.81, 8.18, 42.62], [1.08, 0.48, 40.68], [2.96, 2.23, 40.37], [4.5, 1.23, 39.25], [2.03, 8.93, 39.11], [3.59, 9.93, 38.0], [5.47, 8.16, 37.67], [2.79, 0.49, 35.7], [0.85, 2.2, 35.41], [4.81, 1.21, 34.19], [1.73, 8.91, 34.27], [0.21, 9.77, 33.03], [3.65, 8.06, 32.77], [1.2, 5.8, 50.1], [3.06, 7.51, 50.41], [4.44, 6.41, 49.14], [2.07, 3.72, 48.94], [3.61, 4.8, 47.86], [5.45, 3.04, 47.54], [2.74, 5.59, 45.63], [0.86, 7.36, 45.31], [4.77, 6.37, 44.2], [1.76, 3.8, 44.06], [0.21, 4.8, 42.94], [3.81, 3.05, 42.62], [1.08, 5.61, 40.68], [2.96, 7.37, 40.37], [4.5, 6.37, 39.25], [2.03, 3.8, 39.11], [3.59, 4.8, 38.0], [5.47, 3.03, 37.67], [2.73, 5.59, 35.77], [0.86, 7.34, 35.51], [4.79, 6.35, 34.36], [1.78, 3.8, 34.21], [0.36, 4.96, 33.05], [3.94, 3.24, 32.9]], "relaxed_positions_A": [[0.02, 9.51, 7.19], [0.02, 5.9, 7.19], [0.72, 2.57, 7.49], [0.86, 7.7, 7.72], [1.36, 4.5, 7.91], [1.37, 0.64, 7.91], [2.43, 9.01, 8.02], [2.42, 6.4, 8.03], [3.3, 1.21, 8.39], [3.3, 3.93, 8.38], [4.07, 5.76, 8.66], [4.07, 9.65, 8.67], [4.64, 2.57, 8.94], [5.16, 7.7, 9.21], [0.37, 0.75, 9.48], [0.37, 4.38, 9.47], [3.91, 9.51, 10.78], [3.91, 5.9, 10.78], [4.57, 2.57, 11.04], [4.96, 7.7, 11.24], [0.09, 4.53, 11.47], [0.09, 0.61, 11.47], [0.92, 9.05, 11.82], [0.92, 6.36, 11.82], [1.83, 1.22, 12.09], [1.83, 3.91, 12.09], [2.66, 5.75, 12.4], [2.66, 9.66, 12.4], [3.27, 2.57, 12.63], [3.65, 7.7, 12.78], [4.33, 0.76, 13.03], [4.33, 4.38, 13.03], [2.53, 9.52, 14.42], [2.53, 5.89, 14.42], [3.21, 2.57, 14.68], [3.6, 7.7, 14.83], [4.2, 4.52, 15.06], [4.2, 0.62, 15.06], [5.03, 9.05, 15.37], [5.03, 6.36, 15.37], [0.46, 1.22, 15.71], [0.46, 3.91, 15.71], [1.29, 5.75, 16.02], [1.29, 9.66, 16.02], [1.89, 2.57, 16.25], [2.28, 7.7, 16.4], [2.96, 0.76, 16.66], [2.96, 4.38, 16.66], [1.16, 9.52, 18.05], [1.16, 5.89, 18.05], [1.84, 2.57, 18.3], [2.23, 7.7, 18.45], [2.83, 4.52, 18.68], [2.83, 0.62, 18.68], [3.66, 9.05, 18.99], [3.66, 6.36, 18.99], [4.56, 1.22, 19.33], [4.56, 3.91, 19.33], [5.39, 5.75, 19.65], [5.39, 9.66, 19.65], [0.52, 2.57, 19.88], [0.91, 7.7, 20.02], [1.59, 0.76, 20.28], [1.59, 4.38, 20.28], [5.26, 9.52, 21.67], [5.26, 5.89, 21.67], [0.47, 2.57, 21.93], [0.86, 7.7, 22.07], [1.46, 4.52, 22.3], [1.46, 0.62, 22.3], [2.29, 9.05, 22.62], [2.29, 6.36, 22.62], [3.19, 1.22, 22.96], [3.19, 3.91, 22.96], [4.02, 5.75, 23.27], [4.02, 9.66, 23.27], [4.63, 2.57, 23.5], [5.01, 7.7, 23.65], [0.22, 0.76, 23.9], [0.22, 4.38, 23.9], [3.89, 9.52, 25.29], [3.89, 5.89, 25.29], [4.58, 2.57, 25.55], [4.96, 7.7, 25.7], [0.09, 4.52, 25.93], [0.09, 0.62, 25.93], [0.92, 9.05, 26.23], [0.92, 6.36, 26.24], [1.82, 1.22, 26.55], [1.82, 3.92, 26.55], [2.66, 5.77, 26.89], [2.66, 9.64, 26.89], [3.24, 2.57, 27.05], [3.63, 7.7, 27.29], [4.31, 0.74, 27.53], [4.31, 4.4, 27.52], [2.46, 9.5, 28.92], [2.48, 5.89, 28.93], [3.14, 2.57, 29.05], [3.56, 7.71, 29.4], [4.21, 4.55, 29.56], [4.16, 0.58, 29.57], [4.99, 9.06, 29.94], [5.0, 6.36, 30.01], [0.4, 1.24, 30.16], [0.46, 3.91, 30.09], [1.35, 5.75, 30.54], [1.32, 9.75, 30.52], [1.97, 2.57, 30.52], [2.22, 7.69, 30.94], [2.84, 0.84, 31.13], [2.9, 4.28, 31.13], [1.19, 0.72, 50.17], [3.06, 2.43, 50.48], [4.43, 1.33, 49.21], [2.07, 8.91, 49.01], [3.61, 9.99, 47.93], [5.45, 8.23, 47.6], [2.73, 0.51, 45.7], [0.86, 2.28, 45.38], [4.77, 1.28, 44.26], [1.76, 8.99, 44.12], [0.21, 9.99, 43.0], [3.81, 8.24, 42.69], [1.07, 0.53, 40.75], [2.95, 2.28, 40.44], [4.5, 1.29, 39.31], [2.03, 8.99, 39.18], [3.59, 9.99, 38.06], [5.47, 8.22, 37.73], [2.78, 0.52, 35.75], [0.83, 2.23, 35.45], [4.82, 1.22, 34.21], [1.74, 8.94, 34.29], [0.22, 9.79, 33.04], [3.66, 8.08, 32.8], [1.19, 5.85, 50.17], [3.06, 7.57, 50.48], [4.43, 6.46, 49.21], [2.07, 3.78, 49.01], [3.61, 4.85, 47.93], [5.45, 3.09, 47.6], [2.73, 5.64, 45.7], [0.86, 7.42, 45.38], [4.77, 6.42, 44.26], [1.76, 3.85, 44.12], [0.21, 4.86, 43.0], [3.81, 3.1, 42.69], [1.07, 5.67, 40.75], [2.95, 7.42, 40.44], [4.5, 6.42, 39.31], [2.03, 3.85, 39.18], [3.59, 4.85, 38.06], [5.47, 3.08, 37.73], [2.73, 5.64, 35.83], [0.85, 7.38, 35.55], [4.81, 6.36, 34.39], [1.8, 3.81, 34.27], [0.4, 4.98, 33.08], [3.96, 3.27, 32.94]], "largest_force_eV_per_A": 0.058}, "run_times": ["structure search with the learned potential PET-MAD and D3 (160 atoms): 338 s on 16 vCPUs (AMD EPYC).", "r²SCAN+rVV10 potentials and edges of a bulk crystal in our DFT code, 2 runs (12 to 16 atoms): 6 to 7 s each on 16 vCPUs (AMD EPYC).", "HSE06 band edges of a bulk crystal in our DFT code, 2 runs (12 to 16 atoms): 13 s each on 16 vCPUs (AMD EPYC).", "r²SCAN+rVV10 relaxation of a slab in our DFT code, 3 runs (48 to 160 atoms): 74 to 894 s each on 16 vCPUs (AMD EPYC).", "r²SCAN+rVV10 single point of a slab in our DFT code, 3 runs (48 to 160 atoms): 21 to 139 s each on 16 vCPUs (AMD EPYC)."]}